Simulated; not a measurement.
{"series": "Selective deposition: MoCl₅ [molybdenum pentachloride] on a layer of Hhfac [hexafluoroacetylacetone (enol)] on each surface", "what_changes": "the surface", "about": "These values are gathered from the members' own records, and the series may have further members that aren't given here. A pair of members is compared in the methods that have both. The methods disagree on it if two put it in opposite orders, each by more than any stated margin, and it's otherwise too close to tell if one is within that margin. Signs are counted likewise. A percentage is null where the mean size is within the margin. Agreement between methods doesn't show that they're right.", "quantities": [{"quantity": "the whole precursor's adsorption energy on the full layer, in eV", "methods_and_checks": ["Plane-wave PAW DFT on slabs in the DFT code. Learned potentials proposed the structures, r²SCAN+rVV10 converged them, and any other method is a single point on those. Energies have no zero-point terms. Each member has the fastest of its searched reactions, by transition-state theory at 250 °C and 10 Pa, so the sort can change along the series. A product can fall back until its by-product leaves, or until a further step uses it up, which is assumed to take a second. An H atom that splits off an arriving molecule on a metal is assumed not to return. The layer is one packing in a small periodic cell, on an ideal slab, and a missing molecule repeats in every cell. A real layer has a range of gaps, and boundaries and dirt, and can spread aside to make room. A co-reactant can also change it, as by hydrolysing a silane's remaining ligands. So these numbers don't say whether a real film grows. No barrier in a layer has been checked against a measurement. Forty cases on layers were searched again, from another seed and with twice the effort. In r²SCAN+rVV10, 76 bound states moved by 0.06 eV on average (5% of the binding), and three were lower by 0.2 to 0.9 eV. 126 reactions' tops moved by 0.15 eV (13% of their mean distance from the gas's level): 12 were lower by 0.2 to 1.3 eV, and 14 higher by 0.2 to 1.0. So the fastest rate at 250 °C moved over a hundredfold on 17 of 75 faces. Both searches share their potentials and their rules for sites, and can miss the same path. These are calculated steps on ideal slabs, and no forecast of whether or where a film grows, even where the methods agree. A rule that we built on such steps called 22 of 50 published cases of selective deposition rightly (44%), where always saying “no selectivity” gets 25."], "members": [{"member": "amorphous Al₂O₃ with 7.2 OH per nm²", "r²SCAN+rVV10": -0.5, "rev-vdW-DF2": -0.4, "optB88-vdW": -0.65, "HSE06-D3(BJ)": -0.46}, {"member": "amorphous Si₃N₄ with 4.3 NH₂ and 4.3 NH per nm²", "r²SCAN+rVV10": -0.66, "rev-vdW-DF2": -0.49, "optB88-vdW": -0.8, "HSE06-D3(BJ)": -0.51}, {"member": "bare Mo(110)", "r²SCAN+rVV10": -0.62, "rev-vdW-DF2": -0.42, "optB88-vdW": -0.62}, {"member": "bare TiN(100)", "note": "It's held by a transfer of charge, with no bond, and so this depends on its coverage.", "r²SCAN+rVV10": -0.83, "rev-vdW-DF2": -0.6, "optB88-vdW": -0.82}, {"member": "bare W(110)", "r²SCAN+rVV10": -3.03, "rev-vdW-DF2": -2.39, "optB88-vdW": -2.26}], "agreement": {"margin": 0.1, "all methods": {"on_each_member's_sign": {"agree": 5, "disagree": 0}, "on_each_pair's_order": {"agree": 6, "disagree": 0, "too_close_to_tell": 4}}, "rev-vdW-DF2 against r²SCAN+rVV10": {"on_each_member's_sign": {"agree": 5, "disagree": 0}, "on_each_pair's_order": {"agree": 7, "disagree": 0, "too_close_to_tell": 3}, "mean_difference": 0.268, "mean_absolute_difference_as_percent_of_the_mean_size": 23.8, "mean_absolute_difference_in_changes_between_members_as_percent_of_their_mean_size": 21.6}, "optB88-vdW against r²SCAN+rVV10": {"on_each_member's_sign": {"agree": 5, "disagree": 0}, "on_each_pair's_order": {"agree": 7, "disagree": 0, "too_close_to_tell": 3}, "mean_difference": 0.098, "mean_absolute_difference_as_percent_of_the_mean_size": 19.0, "mean_absolute_difference_in_changes_between_members_as_percent_of_their_mean_size": 37.8}, "HSE06-D3(BJ) against r²SCAN+rVV10": {"on_each_member's_sign": {"agree": 2, "disagree": 0}, "on_each_pair's_order": {"agree": 0, "disagree": 0, "too_close_to_tell": 1}, "mean_difference": 0.095, "mean_absolute_difference_as_percent_of_the_mean_size": 16.4, "mean_absolute_difference_in_changes_between_members_as_percent_of_their_mean_size": 68.8}}}, {"quantity": "the energy of the fastest reaction's top on the full layer, from the reactants, in eV", "methods_and_checks": ["Plane-wave PAW DFT on slabs in the DFT code. Learned potentials proposed the structures, r²SCAN+rVV10 converged them, and any other method is a single point on those. Energies have no zero-point terms. Each member has the fastest of its searched reactions, by transition-state theory at 250 °C and 10 Pa, so the sort can change along the series. A product can fall back until its by-product leaves, or until a further step uses it up, which is assumed to take a second. An H atom that splits off an arriving molecule on a metal is assumed not to return. The layer is one packing in a small periodic cell, on an ideal slab, and a missing molecule repeats in every cell. A real layer has a range of gaps, and boundaries and dirt, and can spread aside to make room. A co-reactant can also change it, as by hydrolysing a silane's remaining ligands. So these numbers don't say whether a real film grows. No barrier in a layer has been checked against a measurement. Forty cases on layers were searched again, from another seed and with twice the effort. In r²SCAN+rVV10, 76 bound states moved by 0.06 eV on average (5% of the binding), and three were lower by 0.2 to 0.9 eV. 126 reactions' tops moved by 0.15 eV (13% of their mean distance from the gas's level): 12 were lower by 0.2 to 1.3 eV, and 14 higher by 0.2 to 1.0. So the fastest rate at 250 °C moved over a hundredfold on 17 of 75 faces. Both searches share their potentials and their rules for sites, and can miss the same path. These are calculated steps on ideal slabs, and no forecast of whether or where a film grows, even where the methods agree. A rule that we built on such steps called 22 of 50 published cases of selective deposition rightly (44%), where always saying “no selectivity” gets 25."], "members": [{"member": "amorphous Al₂O₃ with 7.2 OH per nm²", "note": "MoCl₅ → MoCl₄* + Cl*. Its product has a MoOCl₄ with no bond to the face or the layer. Whether that would stay wasn't calculated. Somewhere on its path other bonds changed too, or an inhibitor was pushed up.", "r²SCAN+rVV10": 1.3, "rev-vdW-DF2": 1.72, "optB88-vdW": 1.38, "HSE06-D3(BJ)": 1.61}, {"member": "amorphous Si₃N₄ with 4.3 NH₂ and 4.3 NH per nm²", "note": "N–H* + MoCl₅ → N–MoCl₄* + HCl.", "r²SCAN+rVV10": 0.65, "rev-vdW-DF2": 0.92, "optB88-vdW": 0.63, "HSE06-D3(BJ)": 0.66}, {"member": "bare Mo(110)", "note": "MoCl₅ → MoCl₄* + Cl*. Its top is a constrained structure, and no saddle.", "r²SCAN+rVV10": 0.05, "rev-vdW-DF2": 0.55, "optB88-vdW": 0.41}, {"member": "bare TiN(100)", "note": "MoCl₅ → MoCl₄* + Cl*. Its product has no bond to the surface, and may desorb. Somewhere on its path other bonds changed too, or an inhibitor was pushed up.", "r²SCAN+rVV10": -0.02, "rev-vdW-DF2": 0.81, "optB88-vdW": 0.44}, {"member": "bare W(110)", "note": "MoCl₅ → its products* (Mo–Cl parted). It's taken to have no barrier, which DFT didn't test. Its product has no bond to the surface, and may desorb."}], "agreement": {"margin": 0.1, "all methods": {"on_each_member's_sign": {"agree": 2, "disagree": 0, "too_close_to_tell": 2}, "on_each_pair's_order": {"agree": 5, "disagree": 0, "too_close_to_tell": 1}}, "rev-vdW-DF2 against r²SCAN+rVV10": {"on_each_member's_sign": {"agree": 2, "disagree": 0, "too_close_to_tell": 2}, "on_each_pair's_order": {"agree": 5, "disagree": 0, "too_close_to_tell": 1}, "mean_difference": 0.505, "mean_absolute_difference_as_percent_of_the_mean_size": 100.0, "mean_absolute_difference_in_changes_between_members_as_percent_of_their_mean_size": 38.6}, "optB88-vdW against r²SCAN+rVV10": {"on_each_member's_sign": {"agree": 2, "disagree": 0, "too_close_to_tell": 2}, "on_each_pair's_order": {"agree": 5, "disagree": 0, "too_close_to_tell": 1}, "mean_difference": 0.22, "mean_absolute_difference_as_percent_of_the_mean_size": 45.5, "mean_absolute_difference_in_changes_between_members_as_percent_of_their_mean_size": 37.7}, "HSE06-D3(BJ) against r²SCAN+rVV10": {"on_each_member's_sign": {"agree": 2, "disagree": 0}, "on_each_pair's_order": {"agree": 1, "disagree": 0}, "mean_difference": 0.16, "mean_absolute_difference_as_percent_of_the_mean_size": 16.4, "mean_absolute_difference_in_changes_between_members_as_percent_of_their_mean_size": 46.2}}}, {"quantity": "the whole precursor's adsorption energy on the layer with one molecule missing, in eV", "methods_and_checks": ["Plane-wave PAW DFT on slabs in the DFT code. Learned potentials proposed the structures, r²SCAN+rVV10 converged them, and any other method is a single point on those. Energies have no zero-point terms. Each member has the fastest of its searched reactions, by transition-state theory at 250 °C and 10 Pa, so the sort can change along the series. A product can fall back until its by-product leaves, or until a further step uses it up, which is assumed to take a second. An H atom that splits off an arriving molecule on a metal is assumed not to return. The layer is one packing in a small periodic cell, on an ideal slab, and a missing molecule repeats in every cell. A real layer has a range of gaps, and boundaries and dirt, and can spread aside to make room. A co-reactant can also change it, as by hydrolysing a silane's remaining ligands. So these numbers don't say whether a real film grows. No barrier in a layer has been checked against a measurement. Forty cases on layers were searched again, from another seed and with twice the effort. In r²SCAN+rVV10, 76 bound states moved by 0.06 eV on average (5% of the binding), and three were lower by 0.2 to 0.9 eV. 126 reactions' tops moved by 0.15 eV (13% of their mean distance from the gas's level): 12 were lower by 0.2 to 1.3 eV, and 14 higher by 0.2 to 1.0. So the fastest rate at 250 °C moved over a hundredfold on 17 of 75 faces. Both searches share their potentials and their rules for sites, and can miss the same path. These are calculated steps on ideal slabs, and no forecast of whether or where a film grows, even where the methods agree. A rule that we built on such steps called 22 of 50 published cases of selective deposition rightly (44%), where always saying “no selectivity” gets 25."], "members": [{"member": "amorphous Al₂O₃ with 7.2 OH per nm²", "r²SCAN+rVV10": -1.02, "rev-vdW-DF2": -0.57, "optB88-vdW": -0.96, "HSE06-D3(BJ)": -0.85}, {"member": "amorphous Si₃N₄ with 4.3 NH₂ and 4.3 NH per nm²", "r²SCAN+rVV10": -1.26, "rev-vdW-DF2": -1.09, "optB88-vdW": -1.33, "HSE06-D3(BJ)": -1.46}, {"member": "bare Mo(110)", "note": "No sound bound state of the whole precursor was found, but a pose reacted as DFT relaxed it."}, {"member": "bare TiN(100)", "r²SCAN+rVV10": -4.69, "rev-vdW-DF2": -3.84, "optB88-vdW": -4.17}, {"member": "bare W(110)", "r²SCAN+rVV10": -5.75, "rev-vdW-DF2": -5.19, "optB88-vdW": -5.07}], "agreement": {"margin": 0.1, "all methods": {"on_each_member's_sign": {"agree": 4, "disagree": 0}, "on_each_pair's_order": {"agree": 6, "disagree": 0}}, "rev-vdW-DF2 against r²SCAN+rVV10": {"on_each_member's_sign": {"agree": 4, "disagree": 0}, "on_each_pair's_order": {"agree": 6, "disagree": 0}, "mean_difference": 0.508, "mean_absolute_difference_as_percent_of_the_mean_size": 16.0, "mean_absolute_difference_in_changes_between_members_as_percent_of_their_mean_size": 12.2}, "optB88-vdW against r²SCAN+rVV10": {"on_each_member's_sign": {"agree": 4, "disagree": 0}, "on_each_pair's_order": {"agree": 6, "disagree": 0}, "mean_difference": 0.298, "mean_absolute_difference_as_percent_of_the_mean_size": 10.5, "mean_absolute_difference_in_changes_between_members_as_percent_of_their_mean_size": 15.4}, "HSE06-D3(BJ) against r²SCAN+rVV10": {"on_each_member's_sign": {"agree": 2, "disagree": 0}, "on_each_pair's_order": {"agree": 1, "disagree": 0}, "mean_difference": -0.015, "mean_absolute_difference_as_percent_of_the_mean_size": 16.2, "mean_absolute_difference_in_changes_between_members_as_percent_of_their_mean_size": 154.2}}}, {"quantity": "the energy of the fastest reaction's top on the layer with one molecule missing, from the reactants, in eV", "methods_and_checks": ["Plane-wave PAW DFT on slabs in the DFT code. Learned potentials proposed the structures, r²SCAN+rVV10 converged them, and any other method is a single point on those. Energies have no zero-point terms. Each member has the fastest of its searched reactions, by transition-state theory at 250 °C and 10 Pa, so the sort can change along the series. A product can fall back until its by-product leaves, or until a further step uses it up, which is assumed to take a second. An H atom that splits off an arriving molecule on a metal is assumed not to return. The layer is one packing in a small periodic cell, on an ideal slab, and a missing molecule repeats in every cell. A real layer has a range of gaps, and boundaries and dirt, and can spread aside to make room. A co-reactant can also change it, as by hydrolysing a silane's remaining ligands. So these numbers don't say whether a real film grows. No barrier in a layer has been checked against a measurement. Forty cases on layers were searched again, from another seed and with twice the effort. In r²SCAN+rVV10, 76 bound states moved by 0.06 eV on average (5% of the binding), and three were lower by 0.2 to 0.9 eV. 126 reactions' tops moved by 0.15 eV (13% of their mean distance from the gas's level): 12 were lower by 0.2 to 1.3 eV, and 14 higher by 0.2 to 1.0. So the fastest rate at 250 °C moved over a hundredfold on 17 of 75 faces. Both searches share their potentials and their rules for sites, and can miss the same path. These are calculated steps on ideal slabs, and no forecast of whether or where a film grows, even where the methods agree. A rule that we built on such steps called 22 of 50 published cases of selective deposition rightly (44%), where always saying “no selectivity” gets 25."], "members": [{"member": "amorphous Al₂O₃ with 7.2 OH per nm²", "note": "O–H* + MoCl₅ → O–MoCl₄* + HCl. Somewhere on its path other bonds changed too, or an inhibitor was pushed up.", "r²SCAN+rVV10": -0.41, "rev-vdW-DF2": 0.05, "optB88-vdW": -0.32, "HSE06-D3(BJ)": -0.24}, {"member": "amorphous Si₃N₄ with 4.3 NH₂ and 4.3 NH per nm²", "note": "N–H* + MoCl₅ → N–MoCl₄* + HCl.", "r²SCAN+rVV10": -0.1, "rev-vdW-DF2": 0.0, "optB88-vdW": -0.23, "HSE06-D3(BJ)": -0.21}, {"member": "bare Mo(110)", "note": "MoCl₅ → MoCl₄* + Cl*, where the product has changes beyond this equation (1 more Cl parted from the Mo). It's taken to have no barrier, which DFT didn't test. Somewhere on its path other bonds changed too, or an inhibitor was pushed up."}, {"member": "bare TiN(100)", "note": "The products of scission of its Mo–Cl bond didn't keep their bonds as DFT relaxed them. The products of an attack at the O that anchors the inhibitor, with a ligand going to the face's Ti didn't keep their bonds as DFT relaxed them."}, {"member": "bare W(110)", "note": "MoCl₅ → its products* (Mo–Cl parted). It's taken to have no barrier, which DFT didn't test."}], "agreement": {"margin": 0.1, "all methods": {"on_each_member's_sign": {"agree": 0, "disagree": 0, "too_close_to_tell": 2}, "on_each_pair's_order": {"agree": 0, "disagree": 0, "too_close_to_tell": 1}}, "rev-vdW-DF2 against r²SCAN+rVV10": {"on_each_member's_sign": {"agree": 0, "disagree": 0, "too_close_to_tell": 2}, "on_each_pair's_order": {"agree": 0, "disagree": 0, "too_close_to_tell": 1}, "mean_difference": 0.28, "mean_absolute_difference_as_percent_of_the_mean_size": 109.8, "mean_absolute_difference_in_changes_between_members_as_percent_of_their_mean_size": 116.1}, "optB88-vdW against r²SCAN+rVV10": {"on_each_member's_sign": {"agree": 1, "disagree": 0, "too_close_to_tell": 1}, "on_each_pair's_order": {"agree": 0, "disagree": 0, "too_close_to_tell": 1}, "mean_difference": -0.02, "mean_absolute_difference_as_percent_of_the_mean_size": 43.1, "mean_absolute_difference_in_changes_between_members_as_percent_of_their_mean_size": 71.0}, "HSE06-D3(BJ) against r²SCAN+rVV10": {"on_each_member's_sign": {"agree": 1, "disagree": 0, "too_close_to_tell": 1}, "on_each_pair's_order": {"agree": 0, "disagree": 0, "too_close_to_tell": 1}, "mean_difference": 0.03, "mean_absolute_difference_as_percent_of_the_mean_size": 54.9, "mean_absolute_difference_in_changes_between_members_as_percent_of_their_mean_size": 90.3}}}]}